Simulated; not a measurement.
{"formula": "La2AgS4", "space_group": "P2_1/c", "property": "Bader charges", "method": {"name": "r²SCAN, with Bader's analysis of the density", "program": "our DFT code", "known_error": "In our tests on over 100 crystals, our DFT code's and VASP's mean charges of an element differed by 0.01 e in the median, and by about 0.3 e at most, in perchlorates, where our DFT code's match a calculation with all the electrons."}, "notes": ["Sites are numbered by element in the order of the structure's list, and are given only where an element's atoms differ by 0.05 e or more.", "A Bader charge is not an oxidation state: in a salt it's usually smaller, and in an alloy it also counts how the atoms share the space.", "Our own script averages the atoms' charges, and gives any maximum of the density on a bond between two like atoms of a non-metal or metalloid to those atoms.", "The remaining notes are on the crystal's structure and ground state.", "r²SCAN puts Cu's and Ag's filled d levels too high, so such a compound's gap is typically 0.6 to 1.1 eV too narrow, and can close."], "structure": {"cell": {"a": 8.05, "b": 7.553, "c": 10.99, "beta": 103.01}, "sites": [["Ag", "4e", 0.168, 0.1073, 0.4775], ["La", "4e", 0.0597, 0.637, 0.3394], ["La", "4e", 0.4483, 0.6976, 0.1506], ["S", "4e", 0.075, 0.6988, 0.6001], ["S", "4e", 0.2438, 0.1131, 0.7128], ["S", "4e", 0.3332, 0.6021, 0.8823], ["S", "4e", 0.3935, 0.0427, 0.0314]], "relaxed_in": "r²SCAN", "starting_structure": "a guess, made by putting other elements into another crystal's structure, and relaxing or resizing it with learned potentials"}, "values": {"mean_charges_e": {"Ag": 0.31, "La": 1.92, "S": -1.04}, "charges_of_unlike_sites_e": {"S1": -1.15, "S2": -1.19, "S3": -1.16, "S4": -0.65}, "mean_basin_volumes_Å3": {"Ag": 19.7, "La": 20.9, "S": 25.3}}, "ground_state": {"method": "r²SCAN", "program": "our DFT code", "energy_above_hull_meV_per_atom": 28, "magnetic_order": "none"}, "run_times": {"this_property": ["Our DFT code, r²SCAN single point with Bader charges (28 atoms, 60 k-points): 27 s on 16 vCPUs (AMD EPYC)."]}}